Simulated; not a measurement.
{"formula": "Sr4AlTaO8", "space_group": "Cmmm", "property": "effective masses", "method": {"name": "r²SCAN without spin–orbit coupling or phonons, as the bare bands' conductivity masses, averaged over each edge's carriers at 300 K", "program": "The DFT code and BoltzTraP2 26.3.1", "known_error": "In our tests against HSE06 with spin–orbit coupling, r²SCAN's mean masses were 8% off for the electrons of 12 semiconductors and 13% off for the holes of nine, which were mostly too light."}, "notes": ["A carrier's mass is the harmonic mean over directions.", "The distance to the next band is the least at one k-point, among the states within 0.1 eV of the edge.", "Coordinates of k are in the reciprocal axes of the conventional cell.", "The remaining notes are on the crystal's structure and ground state.", "In a wide-gap oxide of Ti, V, Nb, Ta, Mo or W, the gap in r²SCAN is typically 0 to 15% below the measured edge of absorption, by our tests."], "structure": {"cell": {"a": 5.476, "b": 12.657, "c": 5.464}, "sites": [["Sr", "4i", 0, 0.3502, 0], ["Sr", "4j", 0, 0.1448, 0.5], ["Al", "2a", 0, 0, 0], ["Ta", "2c", 0.5, 0, 0.5], ["O", "4i", 0, 0.1555, 0], ["O", "4j", 0, 0.3405, 0.5], ["O", "8o", 0.2461, 0, 0.2469]], "relaxed_in": "r²SCAN", "starting_structure": "a guess, made by putting other elements into another crystal's structure, and relaxing or resizing it with learned potentials"}, "values": {"electron_mass_mₑ": 1.2, "electron_masses_by_direction_mₑ": {"along b": 0.76, "along a": 1.1, "along c": 3.2}, "electron_density_of_states_mass_mₑ": 1.9, "effective_density_of_conduction_states_at_300_K_per_cm3": 6.6e+19, "conduction_bottom_at": "zone-boundary point k = (0, 0, 0.5)", "distance_to_the_next_conduction_band_eV": 0.14, "hole_mass_mₑ": 1.7, "hole_masses_by_direction_mₑ": {"along a": 0.91, "along b": 2.0, "along c": 8.2}, "hole_density_of_states_mass_mₑ": 2.3, "effective_density_of_valence_states_at_300_K_per_cm3": 9e+19, "valence_top_at": "zone-boundary point k = (0, 1, 0.5)", "distance_to_the_next_valence_band_eV": 0.06}, "ground_state": {"method": "r²SCAN", "program": "dft", "energy_above_hull_meV_per_atom": 0, "magnetic_order": "none"}, "run_times": {"this_property": ["r²SCAN single point with band energies, 2 runs (14 atoms, 75 k-points): 14 s (bands at 39 k-points) and 18 s (bands at 62 k-points) on 4 vCPUs (AMD EPYC).", "r²SCAN single point with band energies, 4 runs (14 atoms, 75 k-points): from 8 s (bands at 270 k-points) to 12 s (bands at 320 k-points) on 16 vCPUs (AMD EPYC), summing to 39 s.", "BoltzTraP2, band interpolation and Boltzmann transport (14 atoms, 7 bands, 591 irreducible k-points): 19 s on 4 vCPUs (AMD EPYC).", "Together these used 14 vCPU-minutes."]}}